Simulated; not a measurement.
{"material": "P4/nmm LaOF(100) on Ia-3 Pr₂O₃(110)", "family": "junctions of semiconductors and insulators", "design": {"substrate": "Pr2O3 Ia-3", "film": "LaOF", "fit": 1}, "method": "One abrupt interface between two stoichiometric slabs in vacuum, at 0 K, with the film strained to the substrate. Indices are on the axes of each space group's standard setting. Each crystal was relaxed beforehand in r²SCAN+rVV10 in VASP. The learned potential PET-MAD ranked its faces and endings, and with D3 chose the arrangement, and but for magnetic metals and some other magnets set the film's thinning and inner displacements and each slab's far face, which DFT holds as they are. r²SCAN+rVV10 in our DFT code (PAW, 480 eV, dipole correction) relaxed up to 6 Å on each side of the interface, and the same atoms of each slab alone, for up to three pairs of endings. The values are those of the pair with the highest work of separation less the cost of its two cuts, which is the potential's less what the bare slabs gain in DFT. Band edges are those of the unstrained bulk crystals in HSE06, plus any spin–orbit shift from r²SCAN in VASP, lined up by the atoms' potentials in each slab's middle, and followed to the interface along any field there.", "check_against_measurements": {"summary": "The valence offsets were compared with published measurements on 103 pairs, whatever face was measured, and the conduction offsets on 40, many of them derived from measured gaps. They were 0.91 and 0.93 eV off (root mean square). Half of the valence offsets were within 0.38 eV, but 19 missed by over 1 eV, and the worst by 3.9 eV. Sorted afterwards, those with a face that is said to be made neutral by a partly filled plane, or with a warning of a field, did no better than predicting no change, and those with a gap of over 6 eV were about 1.2 eV off. The work and the dipole are unchecked. About a fifth of the library was added after this comparison: most of its magnets, ordered alloys and semimetals, every crystal of over 24 atoms, and those with Pr, Nd or a noble gas.", "properties": {"valence offset": {"bar": "missed, with a mean error in a change of 0.92 eV, against a bar of 0.35 and 1.76 for predicting no change", "least_change_taken_as_resolved": "0.95 eV"}, "conduction offset": {"bar": "missed, with a mean error in a change of 0.70 eV, against a bar of 0.35 and 1.42 for predicting no change", "least_change_taken_as_resolved": "0.95 eV"}}}, "warnings": ["The 4f electrons of Pr are held in the core, as for a trivalent atom, by pslibrary's PAW files with an added f projector that was set by agreement with VASP.", "Only those faces of Pr₂O₃ that have small cells were tried, so it may have one of lower energy.", "In real Pr₂O₃, 4f levels can lie inside this gap, which may then be narrower by over 1 eV, with a higher valence edge, and neither code has them.", "Nothing tests how far the two crystals would react in time, or whether this interface could be grown. Other faces, endings or oxygen contents can give very different values."], "substrate": {"formula": "Pr2O3", "space_group": "Ia-3", "lattice_lengths_A": [11.216, 11.216, 11.216], "face": "(110)", "cells_in_the_ending": 1, "outer_planes_before_relaxing": "Pr₃O₃, PrO₃ at 0.4 Å, PrO₃ at 2.0 Å, Pr₃O₂ at 2.3 Å", "on_the_relaxed_bare_face": "each element's outermost atom lies at a depth of 0.0 Å for Pr and 0.0 Å for O", "hse06_gap_eV": 5.04, "r2scan_rvv10_gap_without_spin_orbit_coupling_eV": 4.01, "spin_orbit_coupling_included": true, "bare_ionisation_energy_eV": 5.37, "bare_electron_affinity_eV": 0.33}, "film": {"formula": "LaOF", "space_group": "P4/nmm", "lattice_lengths_A": [4.059, 4.059, 5.797], "face": "(100)", "cells_in_the_ending": 1, "outer_planes_before_relaxing": "LaOF, LaOF at 2.0 Å", "on_the_relaxed_bare_face": "each element's outermost atom lies at a depth of 0.0 Å for O, 0.1 Å for F and 0.1 Å for La", "note": "The lattice lengths are the unstrained crystal's, and the bare levels the strained film's.", "hse06_gap_eV": 6.39, "r2scan_rvv10_gap_without_spin_orbit_coupling_eV": 5.02, "spin_orbit_coupling_included": true, "bare_ionisation_energy_eV": 5.74, "bare_electron_affinity_eV": -0.65}, "fit": "4 cells of LaOF(100) on 1 of Pr₂O₃(110), with [02-1] along [1-1-1], in 89.0 Å² and 208 atoms; the film is strained by −2.3% and −3.3% in the plane and +2.7% along its normal", "values": {"valence_offset_eV": -0.18, "conduction_offset_eV": 1.17, "work_of_separation_J_per_m2": 2.21, "shortest_distance_across_A": 2.31, "interface_dipole_eV": 0.19, "alignment": "straddling (type I), with the lower conduction edge in Pr₂O₃ and the higher valence edge in Pr₂O₃"}, "standard_errors": {"work_of_separation_J_per_m2": 0.01, "valence_offset_eV": 0.01, "conduction_offset_eV": 0.01, "interface_dipole_eV": 0.1, "shortest_distance_across_A": 0.03}, "definitions": {"valence_offset_eV": "The film's valence edge less the substrate's.", "conduction_offset_eV": "The film's conduction edge less the substrate's.", "work_of_separation_J_per_m2": "The energy to part the interface into two relaxed slabs, with the film still strained.", "shortest_distance_across_A": "The shortest distance between an atom of the substrate and one of the film.", "interface_dipole_eV": "How far joining raises the film's levels against the substrate's, from where a common vacuum level puts them.", "standard_errors": "Rough allowances for tied endings, a field in a slab, charge in r²SCAN's bands or a semimetal's gap on the k-mesh. They aren't statistical, and leave out the method's own error."}, "search": ["the learned potential PET-MAD, with D3's dispersion, relaxed 32 placings of 2 pairs of endings, and has a work of separation of 2.00 J/m² for this one", "Pr₂O₃ ends, before relaxing and in one cell of its face, in Pr₃O₃, PrO₃ at 0.4 Å, PrO₃ at 2.0 Å, Pr₃O₂ at 2.3 Å", "LaOF ends, before relaxing and in one cell of its face, in LaOF, LaOF at 2.0 Å", "the potential has no spin, and was given La in place of Pr"], "other_endings": ["in the same DFT with Pr₂O₃ ending in PrO₃, Pr₃O₂ at 0.4 Å, O at 0.6 Å, Pr₃O₃ at 2.2 Å, which ranks 0.02 J/m² behind: valence offset −0.19 eV, conduction offset +1.16 eV, dipole −0.01 eV and work of separation 2.19 J/m², with a bare ionisation energy of 5.57 eV for Pr₂O₃ and La–O nearest across (its joined cell's furthest atom, of F, moved 0.26 Å)", "another pair of endings ties with the first, in this ranking or in the potential's alone, so its values could have come first"], "bonding": "shortest distance across 2.31 Å (O–Pr, the film's atom first); contacts within 1.17 times their covalent radii and 0.7 Å of both atoms' shortest: O–Pr 4.5 per nm² at 2.31–2.49 Å, La–O 6.7 per nm² at 2.37–2.60 Å, F–Pr 4.5 per nm² at 2.45–2.74 Å", "structure": {"cell_A": [[9.713, 0.0, 0.0], [-3.238, 9.158, 0.0], [0.0, 0.0, 50.4]], "symbols": "O Pr O O Pr Pr O O Pr O Pr O O O Pr Pr O O O Pr O Pr O O Pr Pr O O Pr O Pr O O O Pr Pr O O O Pr O Pr O O Pr Pr O O Pr O Pr O O O Pr Pr O O O Pr O Pr O O Pr Pr O O Pr O Pr O O O Pr Pr O O O Pr O Pr O O Pr Pr O O Pr O Pr O O O Pr Pr O O O Pr La O F La O F La O F La O F La O F La O F La O F La O F La O F La O F La O F La O F La O F La O F La O F La O F La O F La O F La O F La O F La O F La O F La O F La O F La O F La O F La O F La O F La O F La O F La O F La O F La O F La O F La O F La O F", "substrate_atoms": 100, "positions_from_the_learned_potential_A": [[0.87, 4.52, 6.74], [4.69, 0.28, 6.79], [4.08, 2.52, 6.81], [7.06, 6.36, 6.94], [1.65, 2.37, 7.02], [4.91, 6.93, 7.01], [2.63, 7.42, 7.01], [-0.67, 2.06, 7.27], [-1.38, 4.42, 7.19], [2.56, 0.04, 7.35], [1.79, 5.71, 8.54], [5.58, 8.24, 8.72], [5.57, 0.91, 8.8], [4.28, 5.61, 8.74], [4.7, 3.24, 8.94], [-1.76, 7.76, 8.84], [7.06, 3.58, 9.04], [2.22, 3.32, 9.06], [-0.55, 5.71, 9.02], [7.96, 1.3, 9.16], [-0.78, 9.09, 10.64], [4.68, 6.99, 10.73], [2.2, 6.82, 10.7], [-0.52, 2.43, 10.87], [-1.59, 4.59, 10.94], [4.86, 0.02, 10.95], [7.03, 6.74, 10.99], [4.28, 2.36, 11.15], [1.81, 2.18, 11.16], [7.28, 0.05, 11.24], [-1.42, 7.88, 12.72], [7.01, 3.42, 12.79], [4.28, 5.89, 12.8], [-0.53, 5.57, 12.89], [1.81, 6.0, 12.95], [8.29, 1.42, 12.95], [2.19, 3.65, 13.02], [0.89, 8.29, 13.1], [0.89, 0.88, 13.12], [4.66, 3.57, 13.19], [4.12, 9.15, 14.62], [7.9, 4.72, 14.7], [-2.46, 7.11, 14.72], [4.01, 1.98, 14.84], [4.86, 6.87, 14.94], [1.62, 2.29, 14.94], [-0.78, 2.6, 15.04], [2.46, 6.63, 15.15], [1.81, 9.02, 15.18], [5.59, 4.59, 15.25], [8.29, 1.01, 16.68], [2.35, 3.7, 16.75], [-0.89, 5.45, 16.77], [1.05, 0.93, 16.85], [-1.81, 7.74, 16.92], [4.66, 3.16, 16.92], [0.53, 8.17, 16.99], [5.43, 7.85, 17.07], [5.94, 1.16, 17.09], [1.42, 5.86, 17.16], [5.7, 4.51, 18.59], [1.42, 2.43, 18.66], [8.67, 2.24, 18.69], [2.71, 7.0, 18.8], [4.86, 0.0, 18.9], [-1.62, 4.58, 18.9], [3.77, 2.15, 19.0], [-2.19, 6.92, 19.12], [5.05, 6.73, 19.14], [0.78, 4.65, 19.22], [5.04, 3.3, 20.7], [0.55, 8.0, 20.77], [1.06, 1.29, 20.74], [5.94, 0.98, 20.86], [8.29, 1.37, 20.89], [1.79, 5.98, 20.96], [5.44, 8.2, 21.0], [7.37, 3.69, 21.03], [4.11, 5.46, 21.08], [-1.8, 8.12, 21.15], [0.89, 4.57, 22.65], [4.69, 0.13, 22.73], [4.09, 2.53, 22.73], [7.23, 6.58, 22.83], [1.67, 2.3, 22.87], [4.81, 6.84, 22.97], [2.41, 7.15, 23.06], [8.98, 1.95, 23.11], [-1.45, 4.44, 23.11], [-0.88, 9.16, 23.24], [1.71, 5.52, 24.83], [5.6, 8.09, 24.93], [5.5, 0.83, 24.93], [4.13, 5.49, 24.78], [4.73, 3.24, 25.02], [-1.79, 7.78, 24.91], [7.1, 3.42, 24.84], [2.21, 3.15, 25.04], [-0.68, 5.75, 25.07], [7.86, 1.13, 25.02], [4.75, 6.71, 43.57], [5.7, 4.61, 43.66], [7.28, 6.85, 43.57], [-1.52, 8.14, 41.65], [4.08, 5.75, 41.6], [5.65, 7.98, 41.57], [4.73, 6.68, 39.48], [5.63, 4.51, 39.5], [7.28, 6.84, 39.51], [-1.53, 8.13, 37.41], [4.05, 5.72, 37.41], [5.65, 7.97, 37.42], [4.73, 6.69, 35.33], [5.63, 4.52, 35.33], [7.27, 6.85, 35.33], [-1.53, 8.13, 33.25], [4.05, 5.72, 33.25], [5.65, 7.97, 33.25], [4.72, 6.69, 31.14], [5.64, 4.53, 31.16], [7.28, 6.85, 31.15], [-1.55, 8.1, 29.08], [4.01, 5.74, 29.03], [5.65, 7.96, 29.09], [4.7, 6.63, 26.86], [5.59, 4.45, 27.01], [7.19, 6.78, 27.12], [7.99, 4.42, 43.57], [-0.77, 2.32, 43.66], [0.81, 4.56, 43.57], [1.72, 5.85, 41.65], [7.31, 3.46, 41.6], [-0.82, 5.69, 41.57], [7.97, 4.39, 39.48], [8.87, 2.22, 39.5], [0.8, 4.56, 39.51], [1.71, 5.84, 37.41], [7.29, 3.43, 37.41], [-0.83, 5.68, 37.42], [7.97, 4.4, 35.33], [8.87, 2.23, 35.33], [0.8, 4.56, 35.33], [1.71, 5.84, 33.25], [7.29, 3.43, 33.25], [-0.83, 5.68, 33.25], [7.98, 4.39, 31.16], [8.87, 2.22, 31.17], [0.81, 4.55, 31.14], [1.7, 5.84, 29.06], [7.33, 3.4, 29.06], [-0.85, 5.68, 29.08], [7.96, 4.38, 26.91], [8.89, 2.13, 26.85], [0.79, 4.48, 27.16], [1.52, 9.0, 43.57], [2.46, 6.9, 43.66], [4.05, 9.14, 43.57], [8.2, 1.27, 41.65], [0.84, 8.04, 41.6], [5.65, 1.12, 41.57], [1.5, 8.97, 39.48], [2.39, 6.8, 39.5], [4.04, 9.13, 39.51], [8.19, 1.26, 37.41], [0.81, 8.01, 37.41], [5.65, 1.1, 37.42], [1.49, 8.98, 35.33], [2.39, 6.81, 35.33], [4.04, 9.14, 35.33], [8.19, 1.26, 33.25], [0.81, 8.01, 33.25], [5.65, 1.1, 33.25], [1.49, 8.97, 31.17], [2.38, 6.81, 31.15], [4.03, 9.14, 31.15], [8.18, 1.24, 29.1], [0.79, 8.01, 29.06], [5.63, 1.09, 29.08], [1.49, 8.98, 27.03], [2.3, 6.8, 26.81], [3.98, 9.07, 27.18], [1.52, 2.13, 43.57], [2.46, 0.03, 43.66], [4.05, 2.27, 43.57], [4.96, 3.56, 41.65], [0.84, 1.17, 41.6], [2.42, 3.4, 41.57], [1.5, 2.1, 39.48], [-0.85, 9.09, 39.5], [4.04, 2.27, 39.51], [4.95, 3.55, 37.41], [0.81, 1.14, 37.41], [2.41, 3.39, 37.42], [1.49, 2.11, 35.33], [-0.84, 9.1, 35.33], [4.04, 2.27, 35.33], [4.95, 3.55, 33.25], [0.81, 1.14, 33.25], [2.41, 3.39, 33.25], [1.5, 2.1, 31.18], [-0.85, 9.08, 31.16], [4.04, 2.26, 31.18], [4.97, 3.57, 29.09], [0.82, 1.12, 29.1], [2.42, 3.38, 29.1], [1.52, 2.13, 27.08], [-0.89, 9.05, 26.8], [4.02, 2.2, 27.17]], "relaxed_positions_A": [[0.87, 4.52, 6.74], [4.69, 0.28, 6.79], [4.08, 2.52, 6.81], [7.06, 6.36, 6.94], [1.65, 2.37, 7.02], [4.91, 6.93, 7.01], [2.63, 7.42, 7.01], [-0.67, 2.06, 7.27], [-1.38, 4.42, 7.19], [2.56, 0.04, 7.35], [1.79, 5.71, 8.54], [5.58, 8.24, 8.72], [5.57, 0.91, 8.8], [4.28, 5.61, 8.74], [4.7, 3.24, 8.94], [-1.76, 7.76, 8.84], [7.06, 3.58, 9.04], [2.22, 3.32, 9.06], [-0.55, 5.71, 9.02], [7.96, 1.3, 9.16], [-0.78, 9.09, 10.64], [4.68, 6.99, 10.73], [2.2, 6.82, 10.7], [-0.52, 2.43, 10.87], [-1.59, 4.59, 10.94], [4.86, 0.02, 10.95], [7.03, 6.74, 10.99], [4.28, 2.36, 11.15], [1.81, 2.18, 11.16], [7.28, 0.05, 11.24], [-1.42, 7.88, 12.72], [7.01, 3.42, 12.79], [4.28, 5.89, 12.8], [-0.53, 5.57, 12.89], [1.81, 6.0, 12.95], [8.29, 1.42, 12.95], [2.19, 3.65, 13.02], [0.89, 8.29, 13.1], [0.89, 0.88, 13.12], [4.66, 3.57, 13.19], [4.12, 9.15, 14.62], [7.9, 4.72, 14.7], [-2.46, 7.11, 14.72], [4.01, 1.98, 14.84], [4.86, 6.87, 14.94], [1.62, 2.29, 14.94], [-0.78, 2.6, 15.04], [2.46, 6.63, 15.15], [1.81, 9.02, 15.18], [5.59, 4.59, 15.25], [8.29, 1.01, 16.68], [2.35, 3.7, 16.75], [-0.89, 5.45, 16.77], [1.05, 0.93, 16.85], [-1.81, 7.74, 16.92], [4.66, 3.16, 16.92], [0.53, 8.17, 16.99], [5.43, 7.85, 17.07], [5.94, 1.16, 17.09], [1.42, 5.86, 17.16], [5.7, 4.51, 18.59], [1.42, 2.43, 18.66], [8.67, 2.24, 18.69], [2.71, 7.0, 18.8], [4.86, 0.0, 18.9], [-1.62, 4.58, 18.9], [3.77, 2.15, 19.0], [-2.19, 6.92, 19.12], [5.05, 6.73, 19.14], [0.78, 4.65, 19.22], [5.06, 3.29, 20.66], [0.52, 8.01, 20.74], [1.07, 1.29, 20.72], [5.95, 0.98, 20.84], [8.3, 1.4, 20.87], [1.81, 6.01, 20.92], [5.42, 8.21, 20.96], [7.37, 3.7, 21.02], [4.11, 5.45, 21.06], [-1.83, 8.14, 21.13], [0.9, 4.56, 22.59], [4.66, 0.14, 22.67], [4.07, 2.54, 22.68], [7.22, 6.56, 22.78], [1.68, 2.31, 22.83], [4.8, 6.83, 22.9], [2.41, 7.17, 23.03], [8.99, 1.96, 23.08], [-1.42, 4.43, 23.08], [-0.89, 9.16, 23.22], [1.73, 5.51, 24.74], [5.59, 8.12, 24.84], [5.51, 0.83, 24.84], [4.15, 5.47, 24.7], [4.72, 3.22, 24.96], [-1.81, 7.76, 24.84], [7.09, 3.43, 24.78], [2.21, 3.17, 24.99], [-0.66, 5.76, 25.0], [7.85, 1.14, 24.97], [4.75, 6.71, 43.49], [5.69, 4.61, 43.58], [7.28, 6.85, 43.49], [-1.53, 8.14, 41.57], [4.07, 5.75, 41.52], [5.65, 7.98, 41.5], [4.73, 6.68, 39.4], [5.62, 4.51, 39.42], [7.27, 6.84, 39.43], [-1.53, 8.12, 37.34], [4.04, 5.72, 37.34], [5.64, 7.97, 37.34], [4.72, 6.69, 35.25], [5.62, 4.52, 35.25], [7.27, 6.84, 35.25], [-1.53, 8.12, 33.17], [4.04, 5.72, 33.17], [5.64, 7.97, 33.17], [4.72, 6.7, 31.06], [5.63, 4.53, 31.08], [7.27, 6.85, 31.08], [-1.56, 8.1, 28.99], [4.01, 5.75, 28.96], [5.64, 7.97, 29.02], [4.69, 6.63, 26.77], [5.58, 4.45, 26.95], [7.18, 6.78, 27.02], [7.98, 4.42, 43.49], [-0.78, 2.32, 43.58], [0.8, 4.56, 43.49], [1.71, 5.85, 41.57], [7.31, 3.46, 41.52], [-0.83, 5.69, 41.5], [7.96, 4.39, 39.4], [8.86, 2.22, 39.42], [0.79, 4.55, 39.43], [1.7, 5.83, 37.34], [7.28, 3.43, 37.34], [-0.84, 5.68, 37.34], [7.96, 4.4, 35.25], [8.86, 2.23, 35.25], [0.79, 4.55, 35.25], [1.7, 5.83, 33.17], [7.28, 3.43, 33.17], [-0.84, 5.68, 33.17], [7.98, 4.4, 31.08], [8.87, 2.22, 31.09], [0.8, 4.55, 31.07], [1.69, 5.84, 28.97], [7.33, 3.4, 28.99], [-0.86, 5.69, 29.01], [7.96, 4.39, 26.84], [8.89, 2.12, 26.79], [0.78, 4.48, 27.1], [1.51, 9.0, 43.49], [2.45, 6.9, 43.58], [4.04, 9.14, 43.49], [8.19, 1.27, 41.57], [0.83, 8.04, 41.52], [5.65, 1.11, 41.5], [1.49, 8.97, 39.4], [2.38, 6.8, 39.42], [4.03, 9.13, 39.43], [8.18, 1.26, 37.34], [0.81, 8.01, 37.34], [5.64, 1.1, 37.34], [1.49, 8.98, 35.25], [2.38, 6.81, 35.25], [4.03, 9.13, 35.25], [8.18, 1.26, 33.17], [0.81, 8.01, 33.17], [5.64, 1.1, 33.17], [1.49, 8.98, 31.09], [2.37, 6.81, 31.08], [4.02, 9.14, 31.08], [8.18, 1.24, 29.02], [0.78, 8.01, 28.98], [5.62, 1.1, 29.01], [1.49, 8.98, 26.94], [2.28, 6.8, 26.72], [3.97, 9.08, 27.1], [1.51, 2.13, 43.49], [2.45, 0.03, 43.58], [4.04, 2.27, 43.49], [4.95, 3.56, 41.57], [0.83, 1.17, 41.52], [2.41, 3.4, 41.5], [1.49, 2.1, 39.4], [-0.86, 9.09, 39.42], [4.03, 2.26, 39.43], [4.94, 3.54, 37.34], [0.81, 1.14, 37.34], [2.4, 3.39, 37.34], [1.49, 2.11, 35.25], [-0.85, 9.1, 35.25], [4.03, 2.26, 35.25], [4.94, 3.54, 33.17], [0.81, 1.14, 33.17], [2.4, 3.39, 33.17], [1.5, 2.1, 31.1], [-0.86, 9.08, 31.08], [4.04, 2.26, 31.11], [4.96, 3.57, 29.02], [0.82, 1.12, 29.02], [2.42, 3.38, 29.03], [1.53, 2.15, 27.01], [-0.89, 9.06, 26.7], [4.02, 2.2, 27.07]], "largest_force_eV_per_A": 0.032}, "notes_on_the_results": {"warnings": ["In the slab of LaOF, the elements' potentials have shifted from the bulk's by amounts that differ by 0.37 eV, and their mean places its edges."]}, "run_times": ["structure search with the learned potential PET-MAD and D3 (208 atoms): 382 s on 16 vCPUs (AMD EPYC).", "r²SCAN+rVV10 potentials and edges of a bulk crystal in our DFT code, 2 runs (6 to 40 atoms): 4 to 12 s each on 16 vCPUs (AMD EPYC).", "HSE06 band edges of a bulk crystal in our DFT code (40 atoms): 119 s on 60 vCPUs (AMD EPYC).", "HSE06 band edges of a bulk crystal in our DFT code (6 atoms): 8 s on 16 vCPUs (AMD EPYC).", "r²SCAN+rVV10 relaxation of a slab in our DFT code, 5 runs (100 to 208 atoms): 158 to 833 s each on 16 vCPUs (Intel Xeon).", "r²SCAN+rVV10 single point of a slab in our DFT code, 5 runs (100 to 208 atoms): 27 to 222 s each on 16 vCPUs (Intel Xeon)."]}